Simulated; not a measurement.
{"series": "Single impacts of Ar on Si(100)-(2×1), with one Cl on each dimer atom, along the normal, aimed at a point 0.1 Å from the highest atom, which is Cl", "what_changes": "the impact's energy", "about": "These values are gathered from the members' own records, and the series may have further members that aren't given here. A pair of members is compared in the methods that have both. The methods disagree on it if two put it in opposite orders, each by more than any stated margin, and it's otherwise too close to tell if one is within that margin. Signs are counted likewise. A percentage is null where the mean size is within the margin. Agreement between methods doesn't show that they're right.", "quantities": [{"quantity": "the share of its energy that the projectile takes away, in %", "methods_and_checks": ["Each value is from one trajectory of a neutral atom into a slab at rest, by Born–Oppenheimer dynamics in VASP in the functional that is named. It hasn't been checked against measurements. The periodic cells are small, which can change what leaves and the damage. Such cells were tested against much larger ones with Ar, on a learned potential. Where either cell lost an atom off its top, both lost as many in about 70%. The counts of broken bonds differed by 28% of their mean. Bonds are judged by distance."], "members": [{"member": "15 eV", "note": "In r²SCAN: The Ar is reflected, and keeps 0.38 eV (2.5% of its energy). Nothing else leaves within 386 fs. No bond is left broken or new.", "r²SCAN": 2.5}, {"member": "25 eV", "note": "In r²SCAN: The Ar is reflected, and keeps 0.46 eV (1.8% of its energy). Nothing else leaves within 548 fs. No bond is left broken or new.", "r²SCAN": 1.8}, {"member": "35 eV", "note": "In r²SCAN: The Ar is reflected, and keeps 0.48 eV (1.4% of its energy). Nothing else leaves within 534 fs. Once relaxed, atoms of the slab that have moved by over 1 Å: 4 Si and 1 Cl (the deepest began 4.0 Å beneath the host's top), of which 2 took a like atom's place. The furthest move is 4.95 Å. Bonds between its remaining atoms that are broken: 7 Si–Si and 1 Si–Cl. New ones: 11 Si–Si and 2 Si–Cl (2.17 to 2.59 Å). Its own record lists a doubt.", "r²SCAN": 1.4}, {"member": "50 eV", "note": "In r²SCAN: The Ar is reflected, and keeps 0.47 eV (0.9% of its energy). Nothing else leaves within 530 fs. Once relaxed, atoms of the slab that have moved by over 1 Å: 4 Si and 2 Cl (the deepest began 4.0 Å beneath the host's top), of which 1 took a like atom's place. The furthest move is 7.16 Å. Bonds between its remaining atoms that are broken: 7 Si–Si and 1 Si–Cl. New ones: 7 Si–Si and 2 Si–Cl (2.16 to 2.66 Å). Its own record lists a doubt.", "r²SCAN": 0.9}, {"member": "75 eV", "note": "In r²SCAN: The Ar is reflected, and keeps 0.43 eV (0.6% of its energy). Nothing else leaves within 527 fs. Once relaxed, atoms of the slab that have moved by over 1 Å: 15 Si and 8 Cl (the deepest began 4.0 Å beneath the host's top), of which 6 took a like atom's place. The furthest move is 7.81 Å. Bonds between its remaining atoms that are broken: 23 Si–Si and 2 Si–Cl. New ones: 30 Si–Si and 3 Si–Cl (2.07 to 2.77 Å). Its own record lists a doubt.", "r²SCAN": 0.6}]}, {"quantity": "the projectile's greatest depth beneath the host's highest atom, in Å", "methods_and_checks": ["Each value is from one trajectory of a neutral atom into a slab at rest, by Born–Oppenheimer dynamics in VASP in the functional that is named. It hasn't been checked against measurements."], "members": [{"member": "15 eV", "r²SCAN": -3.3}, {"member": "25 eV", "r²SCAN": -3.09}, {"member": "35 eV", "note": "Its own record lists a doubt.", "r²SCAN": -2.96}, {"member": "50 eV", "note": "Its own record lists a doubt.", "r²SCAN": -2.83}, {"member": "75 eV", "note": "Its own record lists a doubt.", "r²SCAN": -2.7}]}, {"quantity": "the greatest kinetic energy of any of the slab's atoms, in eV", "methods_and_checks": ["Each value is from one trajectory of a neutral atom into a slab at rest, by Born–Oppenheimer dynamics in VASP in the functional that is named. It hasn't been checked against measurements."], "members": [{"member": "15 eV", "r²SCAN": 6.53}, {"member": "25 eV", "r²SCAN": 12.1}, {"member": "35 eV", "note": "Its own record lists a doubt.", "r²SCAN": 18.67}, {"member": "50 eV", "note": "Its own record lists a doubt.", "r²SCAN": 29.53}, {"member": "75 eV", "note": "Its own record lists a doubt.", "r²SCAN": 49.39}]}, {"quantity": "the potential energy at the step with the greatest force on the projectile, in eV", "methods_and_checks": ["Single points in VASP on structures from one r²SCAN trajectory for each member, counted from the slab at rest and the projectile far away. All the methods share those structures, and what an impact leaves is partly chance, so their agreement doesn't make a jump between members a trend. No such energy has been checked against a measurement."], "members": [{"member": "15 eV", "r²SCAN": 8.42, "r²SCAN+rVV10": 8.33, "PBEsol": 7.83, "RPBE": 8.54}, {"member": "25 eV", "r²SCAN": 13.82, "r²SCAN+rVV10": 13.72, "PBEsol": 13.04, "RPBE": 13.88}, {"member": "35 eV", "note": "Its own record lists a doubt.", "r²SCAN": 18.8, "r²SCAN+rVV10": 18.69, "PBEsol": 17.86, "RPBE": 18.8}, {"member": "50 eV", "note": "Its own record lists a doubt.", "r²SCAN": 26.52, "r²SCAN+rVV10": 26.39, "PBEsol": 25.39, "RPBE": 26.5}, {"member": "75 eV", "note": "Its own record lists a doubt.", "r²SCAN": 38.68, "r²SCAN+rVV10": 38.54, "PBEsol": 37.38, "RPBE": 38.7}], "agreement": {"margin": 0.2, "all methods": {"on_each_member's_sign": {"agree": 5, "disagree": 0}, "on_each_pair's_order": {"agree": 10, "disagree": 0}}, "r²SCAN+rVV10 against r²SCAN": {"on_each_member's_sign": {"agree": 5, "disagree": 0}, "on_each_pair's_order": {"agree": 10, "disagree": 0}, "mean_difference": -0.114, "mean_absolute_difference_as_percent_of_the_mean_size": 0.5, "mean_absolute_difference_in_changes_between_members_as_percent_of_their_mean_size": 0.2}, "PBEsol against r²SCAN": {"on_each_member's_sign": {"agree": 5, "disagree": 0}, "on_each_pair's_order": {"agree": 10, "disagree": 0}, "mean_difference": -0.948, "mean_absolute_difference_as_percent_of_the_mean_size": 4.5, "mean_absolute_difference_in_changes_between_members_as_percent_of_their_mean_size": 2.4}, "RPBE against r²SCAN": {"on_each_member's_sign": {"agree": 5, "disagree": 0}, "on_each_pair's_order": {"agree": 10, "disagree": 0}, "mean_difference": 0.036, "mean_absolute_difference_as_percent_of_the_mean_size": 0.2, "mean_absolute_difference_in_changes_between_members_as_percent_of_their_mean_size": 0.5}}}, {"quantity": "the lasting energy of the relaxed slab and of all that left it, in eV", "methods_and_checks": ["Single points in VASP on structures from one r²SCAN trajectory for each member, counted from the slab at rest and the projectile far away. All the methods share those structures, and what an impact leaves is partly chance, so their agreement doesn't make a jump between members a trend. No such energy has been checked against a measurement. The periodic cells are small, which can change what leaves and the damage. Such cells were tested against much larger ones with Ar, on a learned potential. Where either cell lost an atom off its top, both lost as many in about 70%. The counts of broken bonds differed by 28% of their mean. Bonds are judged by distance."], "members": [{"member": "15 eV", "note": "No bond is left broken or new."}, {"member": "25 eV", "note": "No bond is left broken or new."}, {"member": "35 eV", "note": "One k-point couples the damage to its periodic images, so each method's value includes +0.75 eV, by which a shifted 2×2 mesh changes r²SCAN's on the same structures. Its own record lists a doubt.", "r²SCAN": 9.83, "r²SCAN+rVV10": 9.66, "PBEsol": 8.0, "RPBE": 9.26}, {"member": "50 eV", "note": "One k-point couples the damage to its periodic images, so each method's value includes +0.82 eV, by which a shifted 2×2 mesh changes r²SCAN's on the same structures. Its own record lists a doubt.", "r²SCAN": 10.71, "r²SCAN+rVV10": 10.5, "PBEsol": 8.72, "RPBE": 9.92}, {"member": "75 eV", "note": "One k-point couples the damage to its periodic images, so each method's value includes +1.32 eV, by which a shifted 2×2 mesh changes r²SCAN's on the same structures. Its own record lists a doubt.", "r²SCAN": 17.73, "r²SCAN+rVV10": 17.57, "PBEsol": 14.61, "RPBE": 16.06}], "agreement": {"margin": 0.3, "all methods": {"on_each_member's_sign": {"agree": 3, "disagree": 0}, "on_each_pair's_order": {"agree": 3, "disagree": 0}}, "r²SCAN+rVV10 against r²SCAN": {"on_each_member's_sign": {"agree": 3, "disagree": 0}, "on_each_pair's_order": {"agree": 3, "disagree": 0}, "mean_difference": -0.18, "mean_absolute_difference_as_percent_of_the_mean_size": 1.4, "mean_absolute_difference_in_changes_between_members_as_percent_of_their_mean_size": 0.6}, "PBEsol against r²SCAN": {"on_each_member's_sign": {"agree": 3, "disagree": 0}, "on_each_pair's_order": {"agree": 3, "disagree": 0}, "mean_difference": -2.31, "mean_absolute_difference_as_percent_of_the_mean_size": 18.1, "mean_absolute_difference_in_changes_between_members_as_percent_of_their_mean_size": 16.3}, "RPBE against r²SCAN": {"on_each_member's_sign": {"agree": 3, "disagree": 0}, "on_each_pair's_order": {"agree": 3, "disagree": 0}, "mean_difference": -1.01, "mean_absolute_difference_as_percent_of_the_mean_size": 7.9, "mean_absolute_difference_in_changes_between_members_as_percent_of_their_mean_size": 13.9}}}]}